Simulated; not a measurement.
{"material": "I4/mmm Ca₂ZnN₂(001) on I-42m NiSi₃P₄(102)", "family": "junctions of semiconductors and insulators", "design": {"substrate": "NiSi3P4", "film": "Ca2ZnN2", "fit": 1}, "method": "One abrupt interface between two stoichiometric slabs in vacuum, at 0 K, with the film strained to the substrate. Indices are on the axes of each space group's standard setting. Each crystal was relaxed beforehand in r²SCAN+rVV10 in VASP. The learned potential PET-MAD ranked its faces and endings, and with D3 chose the arrangement, and but for magnetic metals and some other magnets set the film's thinning and inner displacements and each slab's far face, which DFT holds as they are. r²SCAN+rVV10 in our DFT code (PAW, 480 eV, dipole correction) relaxed up to 6 Å on each side of the interface, and the same atoms of each slab alone, for up to three pairs of endings. The values are those of the pair with the highest work of separation less the cost of its two cuts, which is the potential's less what the bare slabs gain in DFT. Band edges are those of the unstrained bulk crystals in HSE06, plus any spin–orbit shift from r²SCAN in VASP, lined up by the atoms' potentials in each slab's middle, and followed to the interface along any field there.", "check_against_measurements": {"summary": "The valence offsets were compared with published measurements on 103 pairs, whatever face was measured, and the conduction offsets on 40, many of them derived from measured gaps. They were 0.91 and 0.93 eV off (root mean square). Half of the valence offsets were within 0.38 eV, but 19 missed by over 1 eV, and the worst by 3.9 eV. Sorted afterwards, those with a face that is said to be made neutral by a partly filled plane, or with a warning of a field, did no better than predicting no change, and those with a gap of over 6 eV were about 1.2 eV off. The work and the dipole are unchecked. About a fifth of the library was added after this comparison: most of its magnets, ordered alloys and semimetals, every crystal of over 24 atoms, and those with Pr, Nd or a noble gas.", "properties": {"valence offset": {"bar": "missed, with a mean error in a change of 0.92 eV, against a bar of 0.35 and 1.76 for predicting no change", "least_change_taken_as_resolved": "0.95 eV"}, "conduction offset": {"bar": "missed, with a mean error in a change of 0.70 eV, against a bar of 0.35 and 1.42 for predicting no change", "least_change_taken_as_resolved": "0.95 eV"}}}, "known_limit": "Our DFT code often warns that a k-mesh, which is shifted off Γ, lacks the crystal's symmetry. For 107 bulk crystals with that warning, the HSE06 gaps were within 0.1 eV of VASP's. Its effect on the slabs is untested.", "warnings": ["Nothing tests how far the two crystals would react in time, or whether this interface could be grown. Other faces, endings or oxygen contents can give very different values."], "caution": "Some of these results are doubtful; see the notes after them.", "substrate": {"formula": "NiSi3P4", "space_group": "I-42m", "lattice_lengths_A": [5.155, 5.155, 10.338], "face": "(102)", "cells_in_the_ending": 1, "outer_planes_before_relaxing": "NiSi₃P₄, NiSi₃P₄ at 1.9 Å", "on_the_relaxed_bare_face": "each element's outermost atom lies at a depth of 0.0 Å for P, 1.3 Å for Si and 1.3 Å for Ni", "hse06_gap_eV": 0.91, "r2scan_rvv10_gap_without_spin_orbit_coupling_eV": 0.42, "spin_orbit_coupling_included": false, "bare_ionisation_energy_eV": 5.51, "bare_electron_affinity_eV": 4.6}, "film": {"formula": "Ca2ZnN2", "space_group": "I4/mmm", "lattice_lengths_A": [3.563, 3.563, 12.53], "face": "(001)", "cells_in_the_ending": 1, "outer_planes_before_relaxing": "CaN, Zn at 2.0 Å", "on_the_relaxed_bare_face": "each element's outermost atom lies at a depth of 0.0 Å for Ca, 0.2 Å for N and 2.1 Å for Zn", "note": "The lattice lengths are the unstrained crystal's, and the bare levels the strained film's.", "hse06_gap_eV": 1.6, "r2scan_rvv10_gap_without_spin_orbit_coupling_eV": 0.94, "spin_orbit_coupling_included": true, "bare_ionisation_energy_eV": 2.41, "bare_electron_affinity_eV": 0.81}, "fit": "6 cells of Ca₂ZnN₂(001) on 1 of NiSi₃P₄(102), with [1-10] along [010], in 75.3 Å² and 224 atoms; the film is strained by +2.3% and −3.4% in the plane and +0.4% along its normal", "values": {"valence_offset_eV": -0.11, "conduction_offset_eV": 0.57, "work_of_separation_J_per_m2": 0.71, "shortest_distance_across_A": 2.98, "interface_dipole_eV": -3.22, "alignment": "between types I and II, as the two valence edges are nearly level"}, "standard_errors": {}, "definitions": {"valence_offset_eV": "The film's valence edge less the substrate's.", "conduction_offset_eV": "The film's conduction edge less the substrate's.", "work_of_separation_J_per_m2": "The energy to part the interface into two relaxed slabs, with the film still strained.", "shortest_distance_across_A": "The shortest distance between an atom of the substrate and one of the film.", "interface_dipole_eV": "How far joining raises the film's levels against the substrate's, from where a common vacuum level puts them."}, "search": ["the learned potential PET-MAD, with D3's dispersion, relaxed 32 placings, and has a work of separation of 0.70 J/m² for this one", "NiSi₃P₄ ends, before relaxing and in one cell of its face, in NiSi₃P₄, NiSi₃P₄ at 1.9 Å", "Ca₂ZnN₂ ends, before relaxing and in one cell of its face, in CaN, Zn at 2.0 Å"], "other_endings": [], "bonding": "shortest distance across 2.98 Å (Ca–P, the film's atom first); contacts within 1.17 times their covalent radii and 0.7 Å of both atoms' shortest: Ca–P 6.6 per nm² at 2.98–3.25 Å, Ca–Si 1.3 per nm² at 3.18 Å, Ca–Ni 1.3 per nm² at 3.22 Å", "structure": {"cell_A": [[5.155, 0.0, 0.0], [0.0, 14.6, 0.0], [0.0, 0.0, 64.0]], "symbols": "P P Ni Si Si Si P P P P Ni Si Si Si P P P P Ni Si Si Si P P P P Ni Si Si Si P P P P Ni Si Si Si P P P P Ni Si Si Si P P P P Ni Si Si Si P P P P Ni Si Si Si P P P P Ni Si Si Si P P P P Ni Si Si Si P P P P Ni Si Si Si P P P P Ni Si Si Si P P P P Ni Si Si Si P P Ca N Zn N Ca Ca N Zn N Ca Ca N Zn N Ca Ca N Zn N Ca Ca N Zn N Ca Ca N Zn N Ca Ca N Zn N Ca Ca N Zn N Ca Ca N Zn N Ca Ca N Zn N Ca Ca N Zn N Ca Ca N Zn N Ca Ca N Zn N Ca Ca N Zn N Ca Ca N Zn N Ca Ca N Zn N Ca Ca N Zn N Ca Ca N Zn N Ca Ca N Zn N Ca Ca N Zn N Ca Ca N Zn N Ca Ca N Zn N Ca Ca N Zn N Ca Ca N Zn N Ca", "substrate_atoms": 104, "positions_from_the_learned_potential_A": [[1.27, 12.86, 8.48], [1.35, 5.44, 8.31], [0.56, 7.34, 9.04], [0.57, 0.31, 9.12], [0.4, 11.06, 9.59], [0.59, 3.49, 9.04], [1.14, 9.34, 8.4], [1.19, 1.85, 7.73], [3.93, 7.31, 10.19], [3.77, 0.26, 10.25], [2.15, 1.86, 10.03], [2.4, 9.0, 10.17], [2.52, 5.51, 10.15], [2.58, 12.91, 10.28], [3.75, 3.54, 10.22], [3.58, 10.94, 10.5], [1.27, 1.91, 12.05], [1.24, 9.18, 12.11], [0.06, 11.02, 11.96], [5.08, 3.7, 12.05], [5.07, 0.11, 12.1], [0.01, 7.29, 12.08], [1.22, 12.85, 12.12], [1.34, 5.46, 12.16], [3.91, 11.01, 13.84], [3.82, 3.77, 13.9], [2.58, 5.52, 13.92], [2.58, 12.82, 13.92], [2.58, 9.17, 13.92], [2.58, 1.87, 13.92], [3.82, 7.27, 13.93], [3.91, 0.03, 13.99], [1.33, 5.53, 15.66], [1.25, 12.89, 15.73], [0.0, 0.04, 15.74], [5.15, 7.34, 15.74], [5.15, 3.69, 15.74], [5.15, 10.99, 15.74], [1.25, 1.79, 15.76], [1.33, 9.15, 15.82], [3.91, 0.05, 17.49], [3.82, 7.41, 17.55], [2.58, 9.16, 17.57], [2.58, 1.86, 17.57], [2.58, 12.81, 17.57], [2.58, 5.51, 17.57], [3.82, 10.91, 17.58], [3.91, 3.67, 17.64], [1.33, 9.17, 19.31], [1.25, 1.93, 19.38], [0.0, 3.68, 19.39], [0.0, 10.98, 19.39], [0.0, 7.33, 19.39], [0.0, 0.03, 19.39], [1.25, 5.43, 19.41], [1.33, 12.79, 19.47], [3.91, 3.69, 21.14], [3.82, 11.05, 21.2], [2.58, 12.8, 21.22], [2.58, 5.5, 21.22], [2.58, 1.85, 21.22], [2.58, 9.15, 21.22], [3.82, 14.55, 21.23], [3.91, 7.31, 21.29], [1.33, 12.81, 22.96], [1.25, 5.57, 23.03], [0.0, 7.32, 23.04], [5.15, 0.02, 23.04], [5.15, 10.97, 23.04], [0.0, 3.67, 23.04], [1.25, 9.07, 23.06], [1.33, 1.83, 23.12], [3.91, 7.33, 24.79], [3.82, 0.09, 24.85], [2.58, 1.84, 24.87], [2.58, 9.14, 24.87], [2.58, 5.49, 24.87], [2.58, 12.79, 24.87], [3.82, 3.59, 24.88], [3.91, 10.95, 24.94], [1.39, 1.86, 26.65], [1.22, 9.19, 26.69], [0.02, 10.97, 26.63], [0.01, 3.66, 26.68], [0.05, 0.02, 26.71], [5.09, 7.3, 26.73], [1.27, 12.71, 26.7], [1.31, 5.48, 26.74], [3.93, 10.95, 28.38], [3.92, 3.77, 28.53], [2.37, 5.34, 28.63], [2.55, 12.75, 28.59], [2.57, 9.12, 28.54], [2.65, 1.82, 28.61], [3.74, 7.15, 28.55], [3.98, 14.56, 28.61], [1.37, 5.81, 30.6], [1.31, 12.76, 30.44], [0.53, 0.1, 29.87], [4.93, 7.4, 30.5], [0.77, 3.91, 29.68], [5.02, 11.0, 30.42], [1.5, 1.95, 30.51], [1.22, 9.16, 30.34], [0.55, 6.97, 56.27], [3.13, 6.97, 56.02], [3.13, 6.97, 54.19], [3.13, 6.97, 52.37], [0.55, 6.97, 52.16], [3.13, 6.97, 49.99], [0.55, 6.97, 49.77], [0.55, 6.97, 47.94], [0.55, 6.97, 46.11], [3.13, 6.97, 45.89], [0.55, 6.97, 43.7], [3.13, 6.97, 43.48], [3.13, 6.97, 41.65], [3.13, 6.97, 39.83], [0.55, 6.97, 39.61], [3.13, 6.97, 37.41], [0.54, 6.97, 37.28], [0.57, 6.98, 35.46], [0.65, 6.99, 33.67], [3.15, 6.99, 33.11], [0.55, 11.84, 56.27], [3.13, 11.84, 56.02], [3.13, 11.84, 54.19], [3.13, 11.83, 52.37], [0.55, 11.83, 52.16], [3.13, 11.84, 49.99], [0.55, 11.84, 49.77], [0.55, 11.83, 47.94], [0.55, 11.83, 46.11], [3.13, 11.84, 45.89], [0.55, 11.84, 43.7], [3.13, 11.84, 43.48], [3.13, 11.83, 41.65], [3.13, 11.83, 39.83], [0.55, 11.84, 39.61], [3.13, 11.84, 37.4], [0.54, 11.83, 37.26], [0.57, 11.84, 35.43], [0.63, 11.85, 33.63], [3.18, 11.83, 33.06], [3.13, 9.41, 56.27], [0.55, 9.41, 56.02], [0.55, 9.4, 54.19], [0.55, 9.4, 52.37], [3.13, 9.4, 52.16], [0.55, 9.4, 49.99], [3.13, 9.4, 49.77], [3.13, 9.4, 47.94], [3.13, 9.4, 46.11], [0.55, 9.4, 45.89], [3.13, 9.4, 43.7], [0.55, 9.4, 43.48], [0.55, 9.4, 41.65], [0.55, 9.4, 39.83], [3.13, 9.4, 39.61], [0.55, 9.4, 37.42], [3.11, 9.4, 37.27], [3.16, 9.41, 35.44], [3.2, 9.42, 33.65], [0.59, 9.41, 33.27], [0.55, 2.11, 56.27], [3.13, 2.11, 56.02], [3.13, 2.1, 54.19], [3.13, 2.1, 52.37], [0.55, 2.1, 52.16], [3.13, 2.1, 49.99], [0.55, 2.1, 49.77], [0.55, 2.1, 47.94], [0.55, 2.1, 46.11], [3.13, 2.1, 45.89], [0.55, 2.1, 43.7], [3.13, 2.1, 43.48], [3.13, 2.1, 41.65], [3.13, 2.1, 39.83], [0.55, 2.1, 39.61], [3.13, 2.1, 37.4], [0.55, 2.1, 37.25], [0.58, 2.11, 35.43], [0.64, 2.12, 33.63], [3.19, 2.12, 33.16], [3.13, 14.27, 56.27], [0.55, 14.27, 56.02], [0.55, 14.27, 54.19], [0.55, 14.27, 52.37], [3.13, 14.27, 52.16], [0.55, 14.27, 49.99], [3.13, 14.27, 49.77], [3.13, 14.27, 47.94], [3.13, 14.27, 46.11], [0.55, 14.27, 45.89], [3.13, 14.27, 43.7], [0.55, 14.27, 43.48], [0.55, 14.27, 41.65], [0.55, 14.27, 39.83], [3.13, 14.27, 39.61], [0.55, 14.27, 37.41], [3.13, 14.27, 37.22], [3.17, 14.26, 35.39], [3.23, 14.28, 33.58], [0.65, 14.27, 33.21], [3.13, 4.54, 56.27], [0.55, 4.54, 56.02], [0.55, 4.54, 54.19], [0.55, 4.53, 52.37], [3.13, 4.53, 52.16], [0.55, 4.54, 49.99], [3.13, 4.54, 49.77], [3.13, 4.53, 47.94], [3.13, 4.53, 46.11], [0.55, 4.54, 45.89], [3.13, 4.54, 43.7], [0.55, 4.54, 43.48], [0.55, 4.53, 41.65], [0.55, 4.53, 39.83], [3.13, 4.54, 39.61], [0.56, 4.53, 37.41], [3.12, 4.53, 37.23], [3.18, 4.54, 35.41], [3.25, 4.54, 33.61], [0.64, 4.56, 33.24]], "relaxed_positions_A": [[1.27, 12.86, 8.48], [1.35, 5.44, 8.31], [0.56, 7.34, 9.04], [0.57, 0.31, 9.12], [0.4, 11.06, 9.59], [0.59, 3.49, 9.04], [1.14, 9.34, 8.4], [1.19, 1.85, 7.73], [3.93, 7.31, 10.19], [3.77, 0.26, 10.25], [2.15, 1.86, 10.03], [2.4, 9.0, 10.17], [2.52, 5.51, 10.15], [2.58, 12.91, 10.28], [3.75, 3.54, 10.22], [3.58, 10.94, 10.5], [1.27, 1.91, 12.05], [1.24, 9.18, 12.11], [0.06, 11.02, 11.96], [5.08, 3.7, 12.05], [5.07, 0.11, 12.1], [0.01, 7.29, 12.08], [1.22, 12.85, 12.12], [1.34, 5.46, 12.16], [3.91, 11.01, 13.84], [3.82, 3.77, 13.9], [2.58, 5.52, 13.92], [2.58, 12.82, 13.92], [2.58, 9.17, 13.92], [2.58, 1.87, 13.92], [3.82, 7.27, 13.93], [3.91, 0.03, 13.99], [1.33, 5.53, 15.66], [1.25, 12.89, 15.73], [0.0, 0.04, 15.74], [5.15, 7.34, 15.74], [5.15, 3.69, 15.74], [5.15, 10.99, 15.74], [1.25, 1.79, 15.76], [1.33, 9.15, 15.82], [3.91, 0.05, 17.49], [3.82, 7.41, 17.55], [2.58, 9.16, 17.57], [2.58, 1.86, 17.57], [2.58, 12.81, 17.57], [2.58, 5.51, 17.57], [3.82, 10.91, 17.58], [3.91, 3.67, 17.64], [1.33, 9.17, 19.31], [1.25, 1.93, 19.38], [0.0, 3.68, 19.39], [0.0, 10.98, 19.39], [0.0, 7.33, 19.39], [0.0, 0.03, 19.39], [1.25, 5.43, 19.41], [1.33, 12.79, 19.47], [3.91, 3.69, 21.14], [3.82, 11.05, 21.2], [2.58, 12.8, 21.22], [2.58, 5.5, 21.22], [2.58, 1.85, 21.22], [2.58, 9.15, 21.22], [3.82, 14.55, 21.23], [3.91, 7.31, 21.29], [1.33, 12.81, 22.96], [1.25, 5.57, 23.03], [0.0, 7.32, 23.04], [5.15, 0.02, 23.04], [5.15, 10.97, 23.04], [0.0, 3.67, 23.04], [1.25, 9.07, 23.06], [1.33, 1.83, 23.12], [3.91, 7.33, 24.79], [3.82, 0.09, 24.85], [2.58, 1.84, 24.87], [2.58, 9.14, 24.87], [2.58, 5.49, 24.87], [2.58, 12.79, 24.87], [3.82, 3.59, 24.88], [3.91, 10.95, 24.94], [1.4, 1.86, 26.66], [1.21, 9.17, 26.7], [0.03, 10.96, 26.66], [0.01, 3.64, 26.68], [0.05, 0.02, 26.71], [5.09, 7.27, 26.73], [1.28, 12.72, 26.71], [1.32, 5.46, 26.76], [3.87, 10.94, 28.38], [3.91, 3.77, 28.53], [2.37, 5.34, 28.66], [2.55, 12.78, 28.59], [2.55, 9.09, 28.54], [2.67, 1.8, 28.63], [3.75, 7.15, 28.58], [4.01, 14.55, 28.66], [1.4, 5.8, 30.65], [1.31, 12.73, 30.45], [0.56, 0.1, 29.95], [4.91, 7.38, 30.55], [0.77, 3.95, 29.69], [5.04, 10.97, 30.35], [1.5, 1.98, 30.51], [1.21, 9.13, 30.36], [0.58, 6.98, 56.31], [3.15, 6.98, 56.06], [3.15, 6.98, 54.23], [3.15, 6.97, 52.41], [0.57, 6.98, 52.2], [3.15, 6.98, 50.03], [0.57, 6.98, 49.81], [0.57, 6.98, 47.99], [0.57, 6.98, 46.16], [3.15, 6.98, 45.94], [0.57, 6.98, 43.74], [3.15, 6.98, 43.52], [3.15, 6.98, 41.7], [3.15, 6.98, 39.87], [0.57, 6.98, 39.65], [3.15, 6.98, 37.45], [0.57, 6.98, 37.3], [0.58, 6.98, 35.48], [0.61, 6.99, 33.69], [3.12, 6.99, 33.14], [0.58, 11.85, 56.31], [3.15, 11.85, 56.06], [3.15, 11.85, 54.23], [3.15, 11.84, 52.41], [0.57, 11.84, 52.2], [3.15, 11.84, 50.03], [0.57, 11.84, 49.81], [0.57, 11.84, 47.99], [0.57, 11.84, 46.16], [3.15, 11.84, 45.94], [0.57, 11.84, 43.74], [3.15, 11.84, 43.52], [3.15, 11.84, 41.7], [3.15, 11.84, 39.87], [0.57, 11.84, 39.65], [3.15, 11.84, 37.44], [0.57, 11.84, 37.26], [0.57, 11.85, 35.43], [0.58, 11.86, 33.62], [3.14, 11.83, 33.09], [3.15, 9.41, 56.31], [0.58, 9.41, 56.06], [0.58, 9.41, 54.23], [0.58, 9.41, 52.41], [3.15, 9.41, 52.2], [0.57, 9.41, 50.03], [3.15, 9.41, 49.81], [3.15, 9.41, 47.99], [3.15, 9.41, 46.16], [0.57, 9.41, 45.94], [3.15, 9.41, 43.74], [0.57, 9.41, 43.52], [0.57, 9.41, 41.7], [0.57, 9.41, 39.87], [3.15, 9.41, 39.65], [0.57, 9.41, 37.46], [3.15, 9.41, 37.29], [3.15, 9.42, 35.46], [3.15, 9.43, 33.67], [0.55, 9.41, 33.27], [0.58, 2.12, 56.31], [3.15, 2.12, 56.06], [3.15, 2.11, 54.23], [3.15, 2.11, 52.41], [0.57, 2.11, 52.2], [3.15, 2.11, 50.03], [0.57, 2.11, 49.81], [0.57, 2.11, 47.99], [0.57, 2.11, 46.16], [3.15, 2.11, 45.94], [0.57, 2.11, 43.74], [3.15, 2.11, 43.52], [3.15, 2.11, 41.7], [3.15, 2.11, 39.87], [0.57, 2.11, 39.65], [3.15, 2.11, 37.44], [0.57, 2.11, 37.27], [0.56, 2.11, 35.44], [0.57, 2.11, 33.64], [3.15, 2.12, 33.17], [3.15, 14.28, 56.31], [0.58, 14.28, 56.06], [0.58, 14.28, 54.23], [0.58, 14.27, 52.41], [3.15, 14.28, 52.2], [0.57, 14.28, 50.03], [3.15, 14.28, 49.81], [3.15, 14.28, 47.99], [3.15, 14.28, 46.16], [0.57, 14.28, 45.94], [3.15, 14.28, 43.74], [0.57, 14.28, 43.52], [0.57, 14.28, 41.7], [0.57, 14.28, 39.87], [3.15, 14.28, 39.65], [0.57, 14.28, 37.44], [3.15, 14.27, 37.24], [3.17, 14.27, 35.4], [3.17, 14.28, 33.59], [0.61, 14.28, 33.15], [3.15, 4.55, 56.31], [0.58, 4.55, 56.06], [0.58, 4.55, 54.23], [0.58, 4.54, 52.41], [3.15, 4.54, 52.2], [0.57, 4.54, 50.03], [3.15, 4.54, 49.81], [3.15, 4.54, 47.99], [3.15, 4.54, 46.16], [0.57, 4.54, 45.94], [3.15, 4.54, 43.74], [0.57, 4.54, 43.52], [0.57, 4.54, 41.7], [0.57, 4.54, 39.87], [3.15, 4.54, 39.65], [0.57, 4.54, 37.46], [3.15, 4.54, 37.27], [3.18, 4.54, 35.44], [3.19, 4.53, 33.64], [0.61, 4.57, 33.25]], "largest_force_eV_per_A": 0.04}, "notes_on_the_results": {"warnings": ["The slab of NiSi₃P₄ carries a field, by which its levels are put 0.29 eV higher at the interface than in its middle. The values are less sure for that.", "Alone, the slab of NiSi₃P₄ has states deep in its gap, as a face that isn't fully reconstructed does. Its bare levels, the dipole and the work may therefore be far from a real surface's, and so may the line-up where the crystals hardly bond."]}, "run_times": ["structure search with the learned potential PET-MAD and D3 (224 atoms): 553 s on 16 vCPUs (AMD EPYC).", "r²SCAN+rVV10 potentials and edges of a bulk crystal in our DFT code, 2 runs (5 to 8 atoms): 7 s each on 16 vCPUs (Intel Xeon).", "HSE06 band edges of a bulk crystal in our DFT code, 2 runs (5 to 8 atoms): 6 to 8 s each on 16 vCPUs (AMD EPYC).", "r²SCAN+rVV10 relaxation of a slab in our DFT code, 3 runs (104 to 224 atoms): 141 to 1,728 s each on 16 vCPUs (AMD EPYC, Intel Xeon).", "r²SCAN+rVV10 single point of a slab in our DFT code, 3 runs (104 to 224 atoms): 119 to 524 s each on 16 vCPUs (Intel Xeon)."]}